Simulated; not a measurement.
{"property": "nucleation of a metal on a surface: a small cluster, flat against heaped", "metal": "Rh", "atoms": 4, "substrate": "α-cristobalite SiO₂(101) with 4.9 Si–CH₃ per nm²", "series": ["Rh clusters on α-cristobalite SiO₂(101) with 4.9 Si–CH₃ per nm², by the number of atoms", "Clusters of 4 atoms on α-cristobalite SiO₂(101) with 4.9 Si–CH₃ per nm², by the metal", "Clusters of 4 Rh atoms, by the substrate"], "slab": "The slab was cut from the bulk crystal, with two sheets of tetrahedra. Its lowest layers are held at the bulk's places, and their cut bonds are capped with H. Its top was annealed with the learned potential PET-MAD-S 1.6, and r²SCAN+rVV10 then chose among several forms. Its cell has 128 atoms.", "method": "Plane-wave PAW DFT, with a dipole correction, a 2×2 k-mesh and 0.03 eV of Gaussian smearing, from which the energies are extrapolated to none. r²SCAN+rVV10 (cutoff 570 eV) chose the structures. PBEsol (510 eV) and rev-vdW-DF2 (510 eV) relaxed those again wherever they give a value, with no wider search. All are on r²SCAN+rVV10's lattice. HSE06+D3(BJ) (510 eV) gives single points on r²SCAN+rVV10's structures. In the DFT code each final energy had a search for lower electronic states with collinear spins, which doesn't try every magnetic order. There is no spin–orbit, zero-point or thermal term, and no vibrations were calculated. The free atom is in each method's lowest state, which needn't be the real atom's.", "search": "The learned potentials PET-MAD-S v1.6.0 and PET-OMat-S v1.0.0 (with D3) and a third one relaxed 450 random, grown and altered starts, and any that split or came within 4.3 Å of its periodic image was dropped. r²SCAN+rVV10 at 450 eV on a 1×1 k-mesh shifted off Γ began to relax 16 of their low structures, and went on with 7, of which 3 had the full settings. A potential also chose some of the relaxations' steps, but every structure here ends on DFT's own forces (at most 0.06 eV/Å, or 0.08 in the other relaxed methods).", "definitions": "A cluster is heaped if an atom sits on top of others, or stands over 1.2 Å above one and clearly further from the slab, so an upright one counts. Any other is called flat, and can be tilted, puckered or even three-dimensional. Either may be a saddle. One under which a bond of the slab has parted counts apart, as reacted. Reactions, alloying and defects weren't searched for. But for their difference, the energies are of the lower of flat and heaped, and a positive binding is a gain.", "known_errors": "This method missed our own marks against measurements. In r²SCAN+rVV10, dimers' binding on metals had a median error of 47% (0.09 eV; always guessing the measured median gives 34%), too strong in 6 of 14, with the right sign in 10 of 11 changes over 0.1 eV. Lone atoms' binding, nearly all on metals, had a median error of 26% (0.53 eV; always guessing the measured median gives 15%), too strong in 21 of 26, with the right sign in 48 of 62 changes over 0.1 eV. Whether the flat cluster of six is the lower gave the observed wetting in 50 of 59 pairs, and wrongly said 'wets' in 9 and 'does not wet' in 0, while guessing that metals alone are wetted gets 50. No nitride, silica or passivated face was among these. A search of twice the effort from another seed, on 25 random pairs of this sort, ended over 0.1 eV lower for 8 of 129 structures and as much higher for 1 (by at most 1.2 eV, or 11% of that one's binding against free atoms). It found 6 forms that the first hadn't, and missed 3. With a denser mesh (and a metal one layer thicker) or a wider sheet, the binding per atom of 12 clusters of four against free atoms moved by at most 0.09 eV (2%). Heaped less flat moved by at most 0.11 eV (10% of its mean size), but for one case whose new search missed the lowest heap, by 2.0 eV.", "doubts": ["Some of these results are doubtful; see the notes after them."], "energies_eV": {"binding per atom, against lone adatoms": {"r²SCAN+rVV10": 1.24, "PBEsol": 1.2, "rev-vdW-DF2": 1.48, "HSE06+D3(BJ)": 0.97}, "binding of the last atom, against a lone adatom": {"r²SCAN+rVV10": 2.63, "PBEsol": 2.94, "rev-vdW-DF2": 2.99}, "energy per atom over the bulk metal": {"r²SCAN+rVV10": 2.99, "PBEsol": 3.02, "rev-vdW-DF2": 2.93}, "binding per atom, against free atoms": {"r²SCAN+rVV10": 2.8, "PBEsol": 3.65, "rev-vdW-DF2": 3.18, "HSE06+D3(BJ)": 2.26}, "binding against two clusters, of 2 and 2 atoms": {"r²SCAN+rVV10": 3.54, "PBEsol": 3.64, "rev-vdW-DF2": 4.12, "HSE06+D3(BJ)": 2.95}}, "agreement_on_the_sign": {"binding per atom, against lone adatoms": "all 4 methods agree"}, "forms_not_found": {"flat": "Of the flat structures that r²SCAN+rVV10 followed, 3 became heaped."}, "reacted_over_the_lowest_intact_in_r²SCAN+rVV10_eV": -0.37, "structures_in_r²SCAN+rVV10": {"surface_cell_ang": [[12.86, 0.0], [-2.05, 12.69]], "heaped": {"shape": "three-dimensional", "raised_atoms": 1, "distances_between_neighbours_ang": [2.41, 2.42, 2.43, 2.44, 2.45, 2.5], "each_atom's_nearest_in_the_slab_ang": ["H 1.93, H 2.14, C 2.46", "H 2.98, H 3.09", "H 1.89, O 2.43, C 2.50", "H 1.85, C 2.45, O 2.48, Si 2.74"], "heights_over_the_clean_slab's_highest_atom_but_H_ang": [1.22, 2.51, 0.38, 0.49], "largest_move_of_a_slab_atom_but_H_ang": 0.25, "bader_charge_e": 0.09, "atoms'_Hirshfeld_moments_muB": [0.0, 0.1, 0.1, -0.1], "moment_of_the_cell_muB": 0.0, "highest_filled_and_lowest_empty_level_on_the_mesh_from_the_vacuum_eV": [-3.8, -3.19], "binding_within_the_cluster_lifted_off_and_frozen_eV": 9.15, "binding_of_that_frozen_cluster_to_the_slab_eV": 2.04, "distance_to_its_periodic_image_ang": 10.6, "atoms_from_its_middle_ang": ["Rh 0.92 1.16 0.07", "Rh -0.39 -0.39 1.36", "Rh -1.24 0.39 -0.77", "Rh 0.72 -1.16 -0.66"], "nearest_slab_atoms_ang": ["H 0.12 -2.86 -0.23", "H -2.75 -0.72 -0.60", "H 2.39 1.63 -1.08", "H 0.97 2.76 -1.35", "O -2.03 1.34 -2.87", "C 0.24 -3.51 -1.17", "C 1.99 2.49 -1.69", "O 1.66 -1.77 -2.86", "C -3.62 -0.25 -1.17", "Si 0.35 -2.76 -2.86", "H -4.06 0.51 -0.52", "Si -3.36 0.38 -2.89", "H 1.11 -4.15 -1.00", "H 2.64 3.35 -1.53", "O -0.98 -1.98 -3.34", "H -0.66 -4.13 -1.11"]}, "reacted": {"shape": "planar", "distances_between_neighbours_ang": [2.31, 2.4, 2.5, 2.54, 2.72], "each_atom's_nearest_in_the_slab_ang": ["H 1.56, C 2.13, O 2.32", "C 2.03, Si 2.25", "H 2.00, H 2.21, C 2.24", "Si 2.53, O 2.58, H 2.78, H 2.79, O 2.83"], "heights_over_the_clean_slab's_highest_atom_but_H_ang": [-0.23, 0.37, 0.34, 0.07], "slab_bonds_parted": {"C–H": 1, "C–Si": 1}, "largest_move_of_a_slab_atom_but_H_ang": 2.16, "bader_charge_e": 0.21, "atoms'_Hirshfeld_moments_muB": [0.3, 0.0, 0.8, 0.9], "moment_of_the_cell_muB": 2.0, "highest_filled_and_lowest_empty_level_on_the_mesh_from_the_vacuum_eV": [-4.19, -3.52], "distance_to_its_periodic_image_ang": 9.3, "atoms_from_its_middle_ang": ["Rh -1.86 -1.17 -0.37", "Rh -0.61 1.17 0.23", "Rh 0.56 -0.93 0.20", "Rh 1.91 0.93 -0.06"], "nearest_slab_atoms_ang": ["H -1.44 -1.12 1.13", "H -3.23 -0.18 0.33", "H 0.42 -2.92 0.14", "C 0.02 2.89 1.10", "C -0.46 -2.76 -0.57", "Si 0.23 1.78 -1.76", "O -2.75 -1.36 -2.50", "H -0.82 3.55 0.81", "H -1.14 -3.54 -0.18", "C -3.85 0.33 -0.49", "H 0.03 2.73 2.18", "O 1.56 2.79 -1.82", "H 0.94 3.40 0.79", "H 3.64 -1.16 0.55", "H 2.83 -2.59 -0.09", "O 2.77 -0.42 -2.40", "Si -3.66 0.00 -2.32", "O -0.96 2.77 -2.37", "H -3.74 1.39 -0.29", "H -4.86 0.03 -0.20", "O 0.42 0.67 -2.97", "Si -2.92 -2.91 -2.99", "Si -0.03 -3.15 -2.33", "C 3.73 -1.98 -0.17"]}}, "states_in_HSE06+D3(BJ)": {"heaped": {"moment_of_the_cell_muB": 0.0, "highest_filled_and_lowest_empty_level_on_the_mesh_from_the_vacuum_eV": [-4.4, -2.59]}, "clean slab": {"band_edges_from_the_vacuum_on_a_2x2_mesh_through_Gamma_eV": [-8.12, -0.72]}}, "lone_adatom": {"binding_against_the_free_atom_eV": {"r²SCAN+rVV10": 1.56, "PBEsol": 2.45, "rev-vdW-DF2": 1.71, "HSE06+D3(BJ)": 1.28}, "in_r²SCAN+rVV10": {"each_atom's_nearest_in_the_slab_ang": ["H 1.77, H 1.94, O 2.28, C 2.30, C 2.54"], "heights_over_the_clean_slab's_highest_atom_but_H_ang": [-0.85], "largest_move_of_a_slab_atom_but_H_ang": 0.21, "bader_charge_e": 0.11, "atoms'_Hirshfeld_moments_muB": [0.8], "moment_of_the_cell_muB": 1.0, "highest_filled_and_lowest_empty_level_on_the_mesh_from_the_vacuum_eV": [-3.98, -2.23]}}, "free_atom's_unpaired_electrons": {"r²SCAN+rVV10": 3.0, "PBEsol": 3.0, "rev-vdW-DF2": 3.0, "HSE06+D3(BJ)": 3.0}, "bulk_metal_cohesive_energy_eV": {"r²SCAN+rVV10": 5.79, "PBEsol": 6.67, "rev-vdW-DF2": 6.11}, "clean_slab_in_r²SCAN+rVV10": {"band_edges_from_the_vacuum_on_a_2x2_mesh_through_Gamma_eV": [-7.33, -0.64]}, "other_runs": "Those of the lone adatom, the clean slab and the other references are in this pair's record of two atoms, and each smaller cluster's in its own.", "notes_on_the_results": {"doubts": ["The lone adatom lies 0.8 Å below the slab's highest atom but H, and so in the surface or a hollow of it.", "The lone adatom is only metastable. A separate search found one that stretches or opens a bond of the surface, and is more strongly bound by 0.28 eV in PBEsol (10% of its binding), 0.40 eV in rev-vdW-DF2 (19% of its binding) and 0.54 eV in r²SCAN+rVV10 (26% of its binding).", "With 2, 3 and 4 Rh a reacted structure lies lower in r²SCAN+rVV10, so the intact ones that the energies use are only metastable."]}, "run_times": ["relaxations with a learned potential, and not DFT, 5 runs (132 atoms): 1 to 22 s each on one shared H100.", "search for a cluster's structures on the learned potential PET-MAD-S v1.6.0 (132 atoms): 1,714 s on 8 vCPUs (AMD EPYC).", "search for a cluster's structures on the learned potential PET-OMat-S v1.0.0 (132 atoms): 1,113 s on 8 vCPUs (AMD EPYC).", "r²SCAN+rVV10 points of a first look at a cluster, in the DFT code, 6 runs (132 atoms): 432 to 1,788 s each on 8 vCPUs (Intel Xeon).", "r²SCAN+rVV10 points of a first look at a cluster (first steps chosen on PET-MAD-S v1.6.0, corrected to them), in the DFT code, 5 runs (132 atoms): 286 to 864 s each on 8 vCPUs (AMD EPYC, AMD EPYC 9755, Intel Xeon).", "r²SCAN+rVV10 points of a first look at a cluster (first steps chosen on PET-OMat-S v1.0.0, corrected to them), in the DFT code, 5 runs (132 atoms): 349 to 901 s each on 8 vCPUs (AMD EPYC 9755, Intel Xeon).", "r²SCAN+rVV10 points that relax a cluster (first steps chosen on PET-OMat-S v1.0.0, corrected to them), in the DFT code, 2 runs (132 atoms): 1,214 to 1,912 s each on 8 vCPUs (AMD EPYC 9755, Intel Xeon).", "r²SCAN+rVV10 points that relax a cluster (first steps chosen on PET-MAD-S v1.6.0, corrected to them), in the DFT code (132 atoms): 83 s on 8 vCPUs (AMD EPYC).", "r²SCAN+rVV10 points that relax a cluster, in the DFT code, 4 runs (132 atoms): 207 to 2,966 s each on 8 vCPUs (Intel Xeon).", "r²SCAN+rVV10 points that relax a cluster, with the search for lower states (first steps chosen on PET-MAD-S v1.6.0, corrected to them), in the DFT code (132 atoms): 5,741 s on 16 vCPUs (Intel Xeon).", "r²SCAN+rVV10 points that relax a cluster, with the search for lower states, in the DFT code (132 atoms): 2,463 s on 16 vCPUs (Intel Xeon 6975P-C).", "r²SCAN+rVV10 points that relax a cluster, with the search for lower states (first steps chosen on PET-OMat-S v1.0.0, corrected to them), in the DFT code (132 atoms): 883 s on 16 vCPUs (AMD EPYC).", "PBEsol points that relax a cluster, with the search for lower states (first steps chosen on PET-MAD-S v1.6.0, corrected to them), in the DFT code (132 atoms): 303 s on 16 vCPUs (Intel Xeon 6975P-C).", "rev-vdW-DF2 points that relax a cluster, with the search for lower states (first steps chosen on PET-MAD-S v1.6.0, corrected to them), in the DFT code (132 atoms): 401 s on 16 vCPUs (Intel Xeon 6975P-C).", "HSE06+D3(BJ) single point of a cluster on its slab, with the search for lower states, in the DFT code (132 atoms): 6,086 s on 32 vCPUs (AMD EPYC 9755).", "r²SCAN+rVV10 single points of a cluster lifted off its slab, with the search for lower states, in the DFT code (4 atoms): 746 s on 8 vCPUs (AMD EPYC 9755)."]}